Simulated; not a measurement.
{"film": "amorphous In–Ga–Zn oxide (In:Ga:Zn = 1:3:2)", "defect": "an oxygen vacancy", "series": "Oxygen vacancies in amorphous In–Ga–Zn oxide (In:Ga:Zn = 1:3:2), from site to site", "method": "Plane-wave PAW DFT in our DFT code, at the one k-point (¼, ¼, ¼) and at the film's own fixed lattice. r²SCAN found the structures, with the middle of a smooth cutoff at 330 eV in the searches and then at 540 eV. HSE06, DD-PBE0 and HISS are single points at those structures, at 510 eV. DD-PBE0 has 1/ε∞ = 0.294 of exact exchange, by the film's calculated ε∞, and HISS is a double range-separated hybrid. An even number of electrons was relaxed without spin, and then tested for a lower magnetic state in r²SCAN, but in the hybrids only at saddles with a narrow gap. \"HSE06, relaxed\" is no single point, but has each structure converged again in HSE06. At each charge DFT relaxed starting structures about the site, and for a full shell that stayed there a learned potential proposed more. The lowest form at the site was taken, which needn't be the lowest in the cell. Where hops were searched, it then settled, step by step, into any lower minimum that it reaches with its electrons kept, either over less than 0.2 eV or, if that minimum is no hop away, by a way no higher than its lowest hop. Values are for the settled form unless they say otherwise. A vacancy lies at that O site of the perfect film which is left over when all O are matched to those by the least movement, so it can move while trapped electrons stay on some of the same metals. An ionised one often settles at another site, and its main level then includes that move. Annealing, which wasn't done, would let an ionised one find lower sites and the glass close up further about it, and so raise its levels. A hop moves an O or H by over 1.5 Å to another site, or changes what an H is bonded to. It keeps any trapped electrons at every minimum and saddle on its way, and in r²SCAN has a barrier back of at least 0.15 eV. Its barrier is r²SCAN's highest saddle over the start, with no zero-point energy or correction for images. Where it has several, those within 0.1 eV of that one were tested too, and some lower ones, as where its prefactor is large. Its rate adds the waiting time over any of them that lengthens the wait by a quarter or more in some method. An untested one may still be the slowest. A rate is along that one way, and counts no time in any minimum but the start. A hop's end may fall further. A single hop may be undone, so these aren't the activation energies of diffusion. Climbing-image nudged elastic bands (NEBs) ran towards the likeliest neighbouring minima. A saddle was sought at each hump, and any that converged was relaxed down both sides, until saddles, or NEBs with no hump, joined the two ends, or a few rounds had run. The lowest hops found are given, with each sort of end in turn. Rates are from harmonic transition-state theory with quantum modes and no thermal expansion, times Skodje and Truhlar's tunnelling factor for a parabolic barrier. A prefactor is one saddle's rate divided by exp(−barrier/kT), so it includes the zero-point energy, which the barrier leaves out. Every method's rate has r²SCAN's prefactor, in which any other mode within 15 cm⁻¹ of zero counts as 15. The modes are the whole cell's, at the lower cutoff. Structures and charges are r²SCAN's. In, Ga and Zn count as bonded to O within 2.65, 2.35 and 2.5 Å, and to H within 2.45, 2.2 and 2.25. A bond to O is broken or made if it passes that by 0.15 Å on both sides. Coordinates are in Å from the O, the vacant site, the H or the middle of two H.", "film's_making": "The film is modelled by 8 cubic, periodic and stoichiometric cells of 168 atoms, with no surface and no hydrogen of their own. A learned potential cooled each from a melt, at 10 K/ps from 1,900 to 700 K, at no pressure. r²SCAN relaxed the cells to zero pressure, though a cube keeps a shear stress of about 1 GPa, and aged them: it put a vacancy (neutral, and +2) or a proton at each O, or a hydride beside each metal atom, relaxed, undid that and relaxed again, and kept any form that was over 0.04 eV lower with no O–O or metal–metal bond. A wider search can still find lower ones. A sputtered or ALD film isn't made so, and its structure may differ.", "known_errors": "At 34 sites r²SCAN's search was repeated with twice the effort and another seed. Of their 50 lowest barriers, 37 stayed within 0.05 eV. The rest moved by a median of 24%, and three several-fold, mostly as the defect began in another form. At the full cutoff and with opposite finite differences, 12 hops' r²SCAN prefactors moved by 0.08 of a decade (root mean square; 20%), but the harmonic approximation itself wasn't tested. Converged again in cells eight times as large, in r²SCAN at the lower cutoff, 61 barriers moved by 0.10 eV (root mean square; 12% of their mean), and most where the defect rearranges the film widely. Nine more had saddles whose filled level lay over r²SCAN's conduction edge or within 0.3 eV of it, and at least four of those ionised. Even with their electrons kept at the defect, the nine fell by 25% on average (17% in HSE06 at those structures), and two by over 75%. At the same structures, 31 r²SCAN barriers differed in VASP by 0.05 eV (root mean square; 6%). Against the RPA at the same structures, 36 barriers of defects with H were on average 12% lower in r²SCAN, and 7 to 8% in HSE06 and DD-PBE0, while HISS's scattered by 12%. For 24 of bare vacancies, the root mean square difference was 5% in HSE06 and DD-PBE0, 10% in r²SCAN and 14% in HISS. ", "lab_check": "We found no measured barrier or rate that is known to be this defect's, so these values are unchecked. Models of films' anneals and transistors' drift that were built on like calculations have missed their tests against measurements.", "cell": {"atoms": "In12 Ga36 Zn24 O96", "side_Å": 12.78, "film's_density_g/cm³": 5.48}, "site": "cell 3, site 156 (Ga3), an O that was chosen at random, apart from its cell's others", "charges": [{"charge": "+2", "start": {"vacant_O_site_in_the_perfect_film,_which_isn't_the_chosen_one": {"its_metals_(and_how_many_O_each_has)": "Ga at 1.83 Å (4 O), Ga at 1.88 Å (4 O), Ga at 2.11 Å (5 O)", "Bader_charge_e": -1.34, "electron's_potential_energy_over_the_mean_at_O_eV": 0.21}}, "search": "19 relaxations at neighbouring places, 36 NEBs and 41 saddles", "hops": [{"hop": "the vacancy moves", "saddles_on_the_way": 1, "film's_change": {"furthest_move": "O by 1.74 Å", "move_over_0.5_Å": "3 O, 3 Ga and 2 Zn", "bonds_broken": "2 Ga–O and 1 Zn–O", "bonds_made": "1 Ga–O and 2 Zn–O"}, "saddle": {"its_unstable_mode_moves_most": "O", "moving_O's_metals": "Ga at 1.88 Å (4 O), Ga at 1.93 Å (4 O), Zn at 2.14 Å (4 O)", "atoms_within_3.5_Å_of_the_moving_O_xyz": "O 0.00 0.00 0.00; Ga -0.75 0.41 1.68; Ga -0.81 -1.58 -0.75; Zn 1.88 -0.81 -0.62; O 0.61 -1.71 -1.94; Ga -0.55 2.27 -1.34; O 0.65 1.14 2.53; O -2.49 -1.02 -0.99; O -2.34 1.26 1.46; O -1.23 -1.16 2.57; O -0.64 -3.16 0.27; O 2.85 0.43 -1.59; Zn -3.35 0.30 0.09", "imaginary_wavenumber_cm⁻¹": 90}, "end": {"metals_about_the_emptied_site": "Ga3Zn"}, "end_over_the_start_eV": {"r²SCAN": -0.03, "HSE06": 0.0, "DD-PBE0": 0.03, "HISS": 0.04, "HSE06, relaxed": -0.01}, "barrier_eV": {"r²SCAN": 0.42, "HSE06": 0.49, "DD-PBE0": 0.53, "HISS": 0.59, "HSE06, relaxed": 0.47}, "barrier's_range_across_methods": {"eV": 0.17, "percent_of_their_mean": 33}, "zero-point_change_eV": -0.03, "rates": {"100 °C": {"prefactor_THz": 12.0, "log10_of_the_rate_per_second": {"r²SCAN": 7.4, "HSE06": 6.5, "DD-PBE0": 5.9, "HISS": 5.1, "HSE06, relaxed": 6.8}, "range_in_decades": 2.3}, "250 °C": {"prefactor_THz": 11.0, "log10_of_the_rate_per_second": {"r²SCAN": 9.0, "HSE06": 8.3, "DD-PBE0": 7.9, "HISS": 7.4, "HSE06, relaxed": 8.5}, "range_in_decades": 1.6}, "400 °C": {"prefactor_THz": 11.0, "log10_of_the_rate_per_second": {"r²SCAN": 9.9, "HSE06": 9.4, "DD-PBE0": 9.0, "HISS": 8.6, "HSE06, relaxed": 9.5}, "range_in_decades": 1.2}}}, {"hop": "the vacancy moves", "saddles_on_the_way": 3, "at_the_highest": "a rearrangement on the way", "film's_change": {"furthest_move": "O by 1.84 Å", "move_over_0.5_Å": "2 O and 2 Ga", "bonds_broken": "2 Ga–O and 1 Zn–O", "bonds_made": "2 Ga–O"}, "saddle": {"its_unstable_mode_moves_most": "Ga", "moving_O's_metals": "Ga at 1.83 Å (4 O), Ga at 1.83 Å (4 O), Zn at 2.50 Å (5 O)", "atoms_within_3.5_Å_of_the_moving_O_xyz": "O 0.00 0.00 0.00; Ga -1.35 -1.03 0.68; Ga 1.23 1.11 0.79; Zn 0.95 -1.88 -1.34; O -0.61 -2.50 -0.31; O 0.19 2.61 1.16; O 2.38 1.50 -0.64; O -2.95 -0.18 0.48; O 1.99 0.21 2.25; Ga -1.22 1.36 -2.42; O 2.02 -0.83 -2.40; Ga 2.03 0.95 -2.37; Zn -1.61 2.82 0.47; O 0.44 1.65 -2.96; O -2.14 2.37 -1.30", "imaginary_wavenumber_cm⁻¹": 52}, "end": {"metals_about_the_emptied_site": "Ga2Zn"}, "end_over_the_start_eV": {"r²SCAN": 0.22, "HSE06": 0.35, "DD-PBE0": 0.43, "HISS": 0.56, "HSE06, relaxed": 0.36}, "barrier_eV": {"r²SCAN": 0.43, "HSE06": 0.53, "DD-PBE0": 0.58, "HISS": 0.66, "HSE06, relaxed": 0.54}, "barrier's_range_across_methods": {"eV": 0.22, "percent_of_their_mean": 41}, "zero-point_change_eV": -0.03, "other_saddles_that_slow_it": [{"over_r²SCAN's_highest_eV": {"r²SCAN": -0.09, "HSE06": -0.18, "DD-PBE0": -0.22, "HISS": -0.28}, "imaginary_wavenumber_cm⁻¹": 113, "zero-point_change_eV": 0.0, "prefactor_THz": {"100 °C": 0.43, "250 °C": 0.43, "400 °C": 0.43}}], "rates": {"100 °C": {"prefactor_THz": 2.7, "log10_of_the_rate_per_second": {"r²SCAN": 6.4, "HSE06": 5.2, "DD-PBE0": 4.6, "HISS": 3.6, "HSE06, relaxed": 5.1}, "range_in_decades": 2.9}, "250 °C": {"prefactor_THz": 2.4, "log10_of_the_rate_per_second": {"r²SCAN": 8.0, "HSE06": 7.2, "DD-PBE0": 6.8, "HISS": 6.0, "HSE06, relaxed": 7.1}, "range_in_decades": 1.9}, "400 °C": {"prefactor_THz": 2.3, "log10_of_the_rate_per_second": {"r²SCAN": 8.8, "HSE06": 8.3, "DD-PBE0": 8.0, "HISS": 7.4, "HSE06, relaxed": 8.2}, "range_in_decades": 1.4}}, "notes": ["Its rates count the other saddle given too, while the barrier and the prefactor beside them are those of r²SCAN's highest alone. A height over it is from single points at both saddles, as the search left them, with spin tested only at a narrow gap. Relaxed HSE06 takes HSE06's."]}, {"hop": "the vacancy moves", "saddles_on_the_way": 3, "at_the_highest": "a rearrangement on the way", "film's_change": {"furthest_move": "O by 1.68 Å", "move_over_0.5_Å": "5 O", "bonds_broken": "1 In–O, 2 Ga–O and 1 Zn–O", "bonds_made": "3 Ga–O and 3 Zn–O"}, "saddle": {"its_unstable_mode_moves_most": "O", "moving_O's_metals": "Ga at 1.83 Å (4 O), Ga at 1.88 Å (4 O), Zn at 2.37 Å (5 O)", "atoms_within_3.5_Å_of_the_moving_O_xyz": "O 0.00 0.00 0.00; Ga 0.08 0.52 1.75; Ga 1.05 0.40 -1.51; Zn 0.25 -2.27 -0.63; O 1.31 -1.32 -1.90; Ga -1.91 0.96 -1.65; O -0.30 1.31 -2.36; O -0.65 2.21 1.81; O -1.21 -0.44 2.65; O -1.52 -2.57 0.52; O 1.47 -0.29 2.80; Ga -2.40 -1.43 1.74; O 2.46 1.63 -1.77", "imaginary_wavenumber_cm⁻¹": 74}, "end": {"metals_about_the_emptied_site": "Ga3"}, "end_over_the_start_eV": {"r²SCAN": 0.68, "HSE06": 0.76, "DD-PBE0": 0.84, "HISS": 1.05, "HSE06, relaxed": 0.71}, "barrier_eV": {"r²SCAN": 0.87, "HSE06": 0.97, "DD-PBE0": 1.06, "HISS": 1.29, "HSE06, relaxed": 0.96}, "barrier's_range_across_methods": {"eV": 0.43, "percent_of_their_mean": 42}, "zero-point_change_eV": -0.08, "other_saddles_that_slow_it": [{"over_r²SCAN's_highest_eV": {"r²SCAN": 0.0, "HSE06": -0.03, "DD-PBE0": -0.05, "HISS": -0.12}, "imaginary_wavenumber_cm⁻¹": 76, "zero-point_change_eV": -0.07, "prefactor_THz": {"100 °C": 170.0, "250 °C": 140.0, "400 °C": 120.0}}, {"over_r²SCAN's_highest_eV": {"r²SCAN": -0.11, "HSE06": -0.16, "DD-PBE0": -0.2, "HISS": -0.31}, "imaginary_wavenumber_cm⁻¹": 111, "zero-point_change_eV": -0.05, "prefactor_THz": {"100 °C": 87.0, "250 °C": 73.0, "400 °C": 68.0}}], "rates": {"100 °C": {"prefactor_THz": 240.0, "log10_of_the_rate_per_second": {"r²SCAN": 2.3, "HSE06": 1.1, "DD-PBE0": -0.1, "HISS": -3.1, "HSE06, relaxed": 1.2}, "range_in_decades": 5.4}, "250 °C": {"prefactor_THz": 170.0, "log10_of_the_rate_per_second": {"r²SCAN": 5.5, "HSE06": 4.6, "DD-PBE0": 3.9, "HISS": 1.7, "HSE06, relaxed": 4.7}, "range_in_decades": 3.8}, "400 °C": {"prefactor_THz": 150.0, "log10_of_the_rate_per_second": {"r²SCAN": 7.3, "HSE06": 6.6, "DD-PBE0": 6.0, "HISS": 4.4, "HSE06, relaxed": 6.7}, "range_in_decades": 2.9}}, "notes": ["Its rates count the other saddles given too, while the barrier and the prefactor beside them are those of r²SCAN's highest alone. A height over it is from single points at both saddles, as the search left them, with spin tested only at a narrow gap. Relaxed HSE06 takes HSE06's."]}]}, {"charge": "0", "start": {"vacant_O_site_in_the_perfect_film": {"its_metals_(and_how_many_O_each_has)": "Ga at 1.86 Å (4 O), Ga at 1.88 Å (4 O), Ga at 1.90 Å (4 O)", "Bader_charge_e": -1.31, "electron's_potential_energy_over_the_mean_at_O_eV": -0.41}, "trapped_electrons": {"of_the_highest_filled_level": "Ga with 3 O has 22% (and gains 0.70 e), Ga with 3 O has 15% (and gains 0.53 e)", "closest_of_those_metals": "Ga–Ga at 2.47 Å, against 3.08 in the perfect film"}}, "search": "13 relaxations at neighbouring places, 12 NEBs and 14 saddles", "ionising": "It can give electrons to the conduction band. In r²SCAN the lowest such way found has its top 1.16 eV over the start. That is only an upper bound, and has no rate, since the band lies well over its true edge at this k-point.", "hops": [{"hop": "the vacancy moves", "saddles_on_the_way": 1, "film's_change": {"furthest_move": "O by 1.65 Å", "move_over_0.5_Å": "2 O, 1 Ga and 1 Zn", "bonds_broken": "1 Ga–O and 1 Zn–O", "bonds_made": "2 Ga–O and 1 Zn–O"}, "saddle": {"its_unstable_mode_moves_most": "O", "moving_O's_metals": "Ga at 1.78 Å (3 O), Zn at 1.84 Å (4 O)", "atoms_within_3.5_Å_of_the_moving_O_xyz": "O 0.00 0.00 0.00; Ga -0.11 1.67 -0.61; Zn -0.91 -1.59 0.10; Ga -1.35 1.47 1.77; O -2.68 0.66 0.72; O 2.40 -0.36 1.62; O 0.45 -2.84 0.91; O 2.71 -0.20 -1.47; O -1.65 2.14 -1.49; O 1.18 2.25 -1.83; Zn 1.36 -1.16 -2.61; O -2.19 -2.35 -1.30", "imaginary_wavenumber_cm⁻¹": 181}, "end": {"trapped_electrons": {"of_the_highest_filled_level": "Ga with 3 O has 20% (and gains 0.61 e), Ga with 3 O has 19% (and gains 0.62 e)", "closest_of_those_metals": "Ga–Ga at 2.39 Å, against 3.07 in the perfect film"}, "metals_about_the_emptied_site": "GaZn2"}, "end_over_the_start_eV": {"r²SCAN": 0.35, "HSE06": 0.35, "DD-PBE0": 0.35, "HISS": 0.38}, "barrier_eV": {"r²SCAN": 1.13, "HSE06": 1.16, "DD-PBE0": 1.18, "HISS": 1.24, "HSE06, relaxed": 1.17}, "barrier's_range_across_methods": {"eV": 0.11, "percent_of_their_mean": 9}, "zero-point_change_eV": 0.0, "rates": {"100 °C": {"prefactor_THz": 22.0, "log10_of_the_rate_per_second": {"r²SCAN": -1.9, "HSE06": -2.4, "DD-PBE0": -2.6, "HISS": -3.4, "HSE06, relaxed": -2.4}, "range_in_decades": 1.5}, "250 °C": {"prefactor_THz": 24.0, "log10_of_the_rate_per_second": {"r²SCAN": 2.5, "HSE06": 2.2, "DD-PBE0": 2.0, "HISS": 1.5, "HSE06, relaxed": 2.1}, "range_in_decades": 1.0}, "400 °C": {"prefactor_THz": 25.0, "log10_of_the_rate_per_second": {"r²SCAN": 5.0, "HSE06": 4.7, "DD-PBE0": 4.5, "HISS": 4.2, "HSE06, relaxed": 4.7}, "range_in_decades": 0.8}}, "notes": ["At the end, relaxing in HSE06 led to another structure, with a move of 0.8 Å, so that has no value."]}]}], "note_on_the_runs": "A run of rough relaxations has up to four, with the time of all and the steps of the longest.", "run_times": ["rough r²SCAN relaxations of a search, in our DFT code, 10 runs (167 atoms): 56 to 506 s each on 8 vCPUs (AMD EPYC).", "rough r²SCAN bands, with their saddles and descents, in our DFT code, 48 runs (167 atoms): 94 to 2,132 s each on 8 vCPUs (AMD EPYC).", "r²SCAN saddle search and single point, in our DFT code, 5 runs (167 atoms): 207 to 492 s each on 8 vCPUs (AMD EPYC, Intel Xeon).", "single points in HSE06, DD-PBE0, HISS, with the search for lower states, in our DFT code, 8 runs (167 atoms): 36 to 53 s each on one H200.", "HSE06 saddle search and single point, in our DFT code, 3 runs (167 atoms): 28 to 47 s each on one H200.", "r²SCAN relaxation and single point, in our DFT code, 4 runs (167 atoms): 204 to 268 s each on 8 vCPUs (AMD EPYC, Intel Xeon).", "HSE06 relaxation and single point, in our DFT code, 4 runs (167 atoms): 24 to 40 s each on one H200.", "the whole cell's rough r²SCAN force constants, by finite differences, in our DFT code, 5 runs (167 atoms): 153 to 180 s each on one H200.", "the whole cell's rough r²SCAN force constants, by finite differences, in our DFT code, 4 runs (167 atoms): 161 to 200 s each on one H100.", "HSE06 saddle search and single point, in our DFT code (167 atoms): 30 s on one H100.", "single points in r²SCAN, HSE06, DD-PBE0, HISS, with the search for lower states, in our DFT code, 5 runs (167 atoms): 39 to 74 s each on one H100."]}